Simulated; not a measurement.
{"material": "Fd-3m PrPt₂(111) on Fm-3m SrF₂(111)", "family": "metals on semiconductors and insulators", "design": {"substrate": "SrF2", "film": "PrPt2", "fit": 1}, "method": "One abrupt interface between two stoichiometric slabs in vacuum, at 0 K, with the film strained to the substrate. Indices are on the axes of each space group's standard setting. Each crystal was relaxed beforehand in r²SCAN+rVV10 in VASP. The learned potential PET-MAD ranked its faces and endings, and with D3 chose the arrangement, and but for magnetic metals and some other magnets set the film's thinning and inner displacements and each slab's far face, which DFT holds as they are. r²SCAN+rVV10 in our DFT code (PAW, 480 eV, dipole correction) relaxed up to 6 Å on each side of the interface, and the same atoms of each slab alone, for up to three pairs of endings. The values are those of the pair with the highest work of separation less the cost of its two cuts, which is the potential's less what the bare slabs gain in DFT. Band edges are those of the unstrained bulk crystals in HSE06, plus any spin–orbit shift from r²SCAN in VASP, lined up by the atoms' potentials in each slab's middle, and followed to the interface along any field there.", "check_against_measurements": {"summary": "The barriers were compared with published measurements on 249 pairs, whatever face was measured and with a pair's two barriers related by its measured gap, and were 0.45 eV off for electrons and 0.53 for holes (root mean square), with the largest misses on wide gaps. Their differences between two substrates under one metal beat predicting none, though for electrons only narrowly without the gaps of over 5 eV, but those between two metals on one substrate didn't: they were 0.44 eV off against 0.38, though 70% of those measured at 0.2 eV or more had the right sign. The works were compared with those of 62 pairs, mostly from liquid drops on ceramics or glass and then raised by 28% (the median by which the solid metals' calculated surface energies exceed their liquids' measured surface tensions), and were 0.76 J/m² too high on average, most of all on nitrides, SiC and diamond, and their differences were worse than predicting none (1.04 against 0.54 J/m²). The dipole is unchecked. Where two metals' barriers were calculated to differ by 0.65 eV or more, the measured difference was typically a third of that, so a ranking of metals is the calculation's, and may not hold in real contacts. The 25 electron barriers that were calculated at 0.6 eV or less, with 1.5 eV or more for holes, were 0.5 eV too low on average. About a fifth of the library was added after this comparison: most of its magnets, ordered alloys and semimetals, every crystal of over 24 atoms, and those with Pr, Nd or a noble gas. Eleven electron barriers with those metals, seven of them Cr's, were then 0.77 eV off, or 0.43 without Cr on BN, which was 2.2 eV too low. Three more were stopped unfinished.", "properties": {"electron barrier": {"bar": "missed, with an error in a change of substrate of 0.63 eV, against a bar of 0.40 and 1.31 for predicting no change", "least_change_taken_as_resolved": "0.65 eV"}, "hole barrier": {"bar": "missed, with an error in a change of substrate of 0.80 eV, against a bar of 0.40 and 1.71 for predicting no change", "least_change_taken_as_resolved": "0.8 eV"}}, "failed": {"a barrier's change between two metals on one substrate": "an error of 0.44 eV, against a bar of 0.40 and 0.38 for predicting no change", "work of separation": "an error in a change of 1.04 J/m², against a bar of 0.45 and 0.54 for predicting no change"}}, "known_limit": "Against measurements of liquid metals on crystals with a gap, this method's works of separation did worse than predicting no change. They are those of ideal, clean faces, and can be many times the measured ones, above all on diamond, SiC and nitrides. Our DFT code often warns that a k-mesh, which is shifted off Γ, lacks the crystal's symmetry. For 107 bulk crystals with that warning, the HSE06 gaps were within 0.1 eV of VASP's. Its effect on the slabs is untested.", "warnings": ["The 4f electrons of Pr are held in the core, as for a trivalent atom, by pslibrary's PAW files with an added f projector that was set by agreement with VASP.", "Nothing tests how far the two crystals would react in time, or whether this interface could be grown. Other faces, endings or oxygen contents can give very different values."], "caution": "Some of these results are doubtful; see the notes after them.", "substrate": {"formula": "SrF2", "space_group": "Fm-3m", "lattice_lengths_A": [5.774, 5.774, 5.774], "face": "(111)", "cells_in_the_ending": 1, "outer_planes_before_relaxing": "F, Sr at 0.8 Å, F at 1.7 Å", "on_the_relaxed_bare_face": "each element's outermost atom lies at a depth of 0.0 Å for F and 0.8 Å for Sr", "hse06_gap_eV": 9.07, "r2scan_rvv10_gap_without_spin_orbit_coupling_eV": 7.5, "spin_orbit_coupling_included": true, "bare_ionisation_energy_eV": 9.42, "bare_electron_affinity_eV": 0.35}, "film": {"formula": "PrPt2", "space_group": "Fd-3m", "lattice_lengths_A": [7.769, 7.769, 7.769], "face": "(111)", "cells_in_the_ending": 1, "outer_planes_before_relaxing": "Pt, Pr at 0.6 Å, Pt₃ at 2.2 Å", "on_the_relaxed_bare_face": "each element's outermost atom lies at a depth of 0.0 Å for Pt and 0.4 Å for Pr", "note": "The lattice lengths are the unstrained crystal's, and the bare levels the strained film's.", "bare_work_function_eV": 4.03}, "fit": "4 cells of PrPt₂(111) on 7 of SrF₂(111), with [1-10] along [2-31], in 101.0 Å² and 198 atoms; the film is strained by −1.7% and −1.7% in the plane and +1.8% along its normal", "values": {"electron_barrier_eV": 2.5, "hole_barrier_eV": 6.57, "work_of_separation_J_per_m2": 0.74, "shortest_distance_across_A": 2.35, "interface_dipole_eV": 1.19}, "standard_errors": {}, "definitions": {"electron_barrier_eV": "The substrate's conduction edge less the Fermi level.", "hole_barrier_eV": "The Fermi level less the substrate's valence edge.", "work_of_separation_J_per_m2": "The energy to part the interface into two relaxed slabs, with the film still strained.", "shortest_distance_across_A": "The shortest distance between an atom of the substrate and one of the film.", "interface_dipole_eV": "How far joining raises the film's levels against the substrate's, from where a common vacuum level puts them."}, "search": ["the learned potential PET-MAD, with D3's dispersion, relaxed 48 placings of 3 pairs of endings, and has a work of separation of 0.92 J/m² for this one", "SrF₂ ends, before relaxing and in one cell of its face, in F, Sr at 0.8 Å, F at 1.7 Å", "PrPt₂ ends, before relaxing and in one cell of its face, in Pt, Pr at 0.6 Å, Pt₃ at 2.2 Å", "the potential has no spin, and was given La in place of Pr"], "other_endings": ["in the same DFT with PrPt₂ ending in Pr, Pt at 0.6 Å, Pr at 1.1 Å, Pt₃ at 2.8 Å, which ranks 0.20 J/m² behind: electron barrier 2.37 eV, hole barrier 6.71 eV, dipole +0.82 eV and work of separation 0.77 J/m², with a bare work function of 3.54 eV for PrPt₂ and Pr–F nearest across (its joined cell's furthest atom, of F, moved 2.04 Å; less sure, for a rearranged joined cell)", "in the same DFT with PrPt₂ ending in Pr, Pt₃ at 1.7 Å, which ranks 0.30 J/m² behind: electron barrier 1.02 eV, hole barrier 8.05 eV, dipole +1.08 eV and work of separation 0.45 J/m², with a bare work function of 2.45 eV for PrPt₂ and Pr–F nearest across (its joined cell's furthest atom, of Pr, moved 0.36 Å)"], "bonding": "shortest distance across 2.35 Å (Pr–F, the film's atom first); contacts within 1.17 times their covalent radii and 0.7 Å of both atoms' shortest: Pr–F 5.9 per nm² at 2.35–2.48 Å, Pt–Sr 4.9 per nm² at 3.17–3.87 Å", "structure": {"cell_A": [[-2.041, 10.607, 0.0], [-8.165, -7.072, 0.0], [0.0, 0.0, 48.0]], "symbols": "F Sr F F Sr F F Sr F F Sr F F Sr F F Sr F F Sr F F Sr F F Sr F F Sr F F Sr F F Sr F F Sr F F Sr F F Sr F F Sr F F Sr F F Sr F F Sr F F Sr F F Sr F F Sr F F Sr F F Sr F F Sr F F Sr F F Sr F F Sr F F Sr F F Sr F F Sr F F Sr F F Sr F F Sr F F Sr F F Sr F F Sr F F Sr F F Sr F F Sr F F Sr F F Sr F Pr Pt Pt Pt Pr Pt Pr Pt Pt Pt Pr Pt Pr Pt Pt Pt Pr Pt Pr Pt Pt Pt Pr Pt Pr Pt Pt Pt Pr Pt Pr Pt Pt Pt Pr Pt Pr Pt Pt Pt Pr Pt Pr Pt Pt Pt Pr Pt Pr Pt Pt Pt Pr Pt Pr Pt Pt Pt Pr Pt Pr Pt Pt Pt Pr Pt Pr Pt Pt Pt Pr Pt", "substrate_atoms": 126, "positions_from_the_learned_potential_A": [[-6.12, -3.53, 7.23], [-4.08, -2.36, 8.05], [-6.12, -1.18, 8.88], [-4.08, -2.36, 10.52], [-6.13, -1.18, 11.36], [-6.12, -3.54, 12.2], [-6.12, -1.18, 13.87], [-6.12, -3.54, 14.7], [-4.08, -2.36, 15.53], [-6.12, -3.54, 17.2], [-4.08, -2.36, 18.03], [-6.12, -1.18, 18.87], [-4.08, -2.36, 20.53], [-6.14, -1.18, 21.3], [-6.14, -3.51, 22.24], [-6.16, -1.08, 23.91], [-6.05, -3.47, 24.7], [-4.05, -2.34, 25.37], [-8.16, 0.0, 7.23], [-6.12, 1.18, 8.05], [-8.16, 2.36, 8.88], [-6.12, 1.18, 10.52], [-8.17, 2.36, 11.36], [-8.17, -0.0, 12.2], [-8.17, 2.36, 13.87], [-8.17, -0.0, 14.7], [-6.12, 1.18, 15.53], [-8.17, -0.0, 17.2], [-6.12, 1.18, 18.03], [-8.17, 2.36, 18.87], [-6.12, 1.18, 20.53], [-8.14, 2.34, 21.33], [-8.21, -0.04, 22.23], [-8.06, 2.28, 23.86], [-8.24, -0.04, 24.7], [-5.08, 1.48, 26.11], [-4.08, 0.0, 7.23], [-2.04, 1.18, 8.05], [-4.08, 2.36, 8.88], [-2.04, 1.18, 10.52], [-4.08, 2.36, 11.36], [-4.08, -0.0, 12.2], [-4.08, 2.36, 13.87], [-4.08, -0.0, 14.7], [-2.04, 1.18, 15.53], [-4.08, -0.0, 17.2], [-2.04, 1.18, 18.03], [-4.08, 2.36, 18.87], [-2.04, 1.18, 20.53], [-4.08, 2.38, 21.32], [-4.09, 0.01, 22.15], [-4.08, 2.46, 23.86], [-4.05, -0.06, 24.53], [-2.15, 1.13, 25.63], [-6.12, 3.54, 7.23], [-4.08, 4.71, 8.05], [-6.12, 5.89, 8.88], [-4.08, 4.72, 10.52], [-6.13, 5.89, 11.36], [-6.12, 3.54, 12.2], [-6.12, 5.89, 13.87], [-6.12, 3.54, 14.7], [-4.08, 4.71, 15.53], [-6.12, 3.54, 17.2], [-4.08, 4.71, 18.03], [-6.12, 5.89, 18.87], [-4.08, 4.71, 20.53], [-6.14, 5.88, 21.34], [-6.12, 3.52, 22.26], [-6.23, 5.79, 23.87], [-6.12, 3.5, 24.79], [-4.76, 5.27, 26.0], [-10.2, 3.54, 7.23], [-8.16, 4.71, 8.05], [-8.16, -4.71, 8.88], [-8.16, 4.72, 10.52], [-8.17, -4.71, 11.36], [0.0, 0.0, 12.2], [-8.17, -4.71, 13.87], [0.0, 0.0, 14.7], [-8.17, 4.71, 15.53], [0.0, 0.0, 17.2], [-8.17, 4.71, 18.03], [-8.17, -4.71, 18.87], [-8.17, 4.71, 20.53], [-8.15, -4.7, 21.32], [-10.18, 3.54, 22.2], [-8.09, -4.75, 23.97], [-0.05, -0.0, 24.59], [-8.36, 3.62, 26.12], [-2.04, 3.54, 7.23], [-8.16, -2.36, 8.05], [-2.04, 5.89, 8.88], [-8.16, -2.36, 10.52], [-2.04, 5.89, 11.36], [-2.04, 3.54, 12.2], [-2.04, 5.89, 13.87], [-2.04, 3.54, 14.7], [-8.17, -2.36, 15.53], [-2.04, 3.54, 17.2], [-8.17, -2.36, 18.03], [-2.04, 5.89, 18.87], [-8.17, -2.36, 20.53], [-2.05, 5.88, 21.32], [-2.0, 3.53, 22.25], [-2.12, 5.84, 24.0], [-2.01, 3.47, 24.72], [-8.14, -2.4, 25.54], [-4.08, 7.07, 7.23], [-2.04, 8.25, 8.05], [-2.04, -1.18, 8.88], [-2.04, 8.25, 10.52], [-2.04, -1.18, 11.36], [-4.08, 7.07, 12.2], [-2.04, -1.18, 13.87], [-4.08, 7.07, 14.7], [-2.04, 8.25, 15.53], [-4.08, 7.07, 17.2], [-2.04, 8.25, 18.03], [-2.04, -1.18, 18.87], [-2.04, 8.25, 20.53], [-2.04, -1.18, 21.26], [-4.09, 7.06, 22.23], [-2.0, -1.14, 23.77], [-4.07, 7.19, 24.64], [-1.94, 8.37, 25.6], [-5.02, -1.94, 40.77], [-2.97, -0.19, 39.22], [-2.48, 9.54, 39.23], [-4.5, 7.78, 39.23], [-5.03, -1.95, 37.46], [-4.01, 1.0, 36.9], [-1.97, -1.36, 36.32], [-5.03, 2.17, 34.62], [-2.48, 1.29, 34.62], [-4.52, -0.48, 34.62], [-1.97, -1.34, 32.93], [-5.04, -1.99, 32.37], [-4.03, 1.01, 31.55], [-3.02, 8.03, 30.11], [-3.51, -1.66, 30.13], [-1.44, 0.08, 30.07], [-3.47, 1.24, 27.86], [-2.07, -1.49, 27.85], [-6.04, 3.37, 40.77], [-3.99, 5.12, 39.22], [-1.45, 4.24, 39.23], [-3.48, 2.48, 39.23], [-6.05, 3.36, 37.46], [-5.03, 6.3, 36.9], [-2.99, 3.95, 36.32], [-4.01, -3.13, 34.62], [-3.5, 6.59, 34.62], [-5.54, 4.83, 34.62], [-3.0, 3.94, 32.93], [-6.05, 3.35, 32.34], [-5.04, 6.3, 31.66], [-1.95, 2.76, 30.11], [-4.53, 3.67, 30.04], [-2.49, 5.41, 30.17], [-5.3, 6.29, 28.07], [-2.77, 3.98, 27.85], [-0.94, 1.6, 40.77], [-7.05, -3.72, 39.22], [-6.56, 6.01, 39.23], [-8.59, 4.25, 39.23], [-0.95, 1.59, 37.46], [-8.09, -2.54, 36.9], [-6.05, -4.89, 36.32], [-9.11, -1.36, 34.62], [-6.56, -2.25, 34.62], [-8.6, -4.01, 34.62], [-6.07, -4.92, 32.92], [-0.97, 1.58, 32.35], [-8.09, -2.54, 31.64], [-7.06, 4.55, 30.06], [-7.57, -5.23, 30.1], [-5.59, -3.39, 30.09], [-8.07, -2.48, 27.97], [-6.1, -4.69, 27.83], [-1.96, 6.9, 40.77], [-8.08, 1.58, 39.22], [-5.54, 0.7, 39.23], [-7.57, -1.06, 39.23], [-1.97, 6.89, 37.46], [-9.11, 2.77, 36.9], [-7.07, 0.41, 36.32], [-8.09, -6.66, 34.62], [-7.58, 3.06, 34.62], [-9.62, 1.29, 34.62], [-7.06, 0.43, 32.92], [-1.94, 6.91, 32.37], [-9.1, 2.77, 31.55], [-6.03, -0.73, 30.12], [-8.6, 0.08, 30.1], [-6.57, 1.9, 30.04], [-9.24, 2.24, 27.88], [-7.19, 0.32, 27.83]], "relaxed_positions_A": [[-6.12, -3.53, 7.23], [-4.08, -2.36, 8.05], [-6.12, -1.18, 8.88], [-4.08, -2.36, 10.52], [-6.13, -1.18, 11.36], [-6.12, -3.54, 12.2], [-6.12, -1.18, 13.87], [-6.12, -3.54, 14.7], [-4.08, -2.36, 15.53], [-6.12, -3.54, 17.2], [-4.08, -2.36, 18.03], [-6.12, -1.18, 18.87], [-4.08, -2.36, 20.53], [-6.13, -1.16, 21.37], [-6.17, -3.46, 22.17], [-6.17, -1.01, 23.93], [-6.09, -3.46, 24.68], [-3.99, -2.59, 23.97], [-8.16, 0.0, 7.23], [-6.12, 1.18, 8.05], [-8.16, 2.36, 8.88], [-6.12, 1.18, 10.52], [-8.17, 2.36, 11.36], [-8.17, 0.0, 12.2], [-8.17, 2.36, 13.87], [-8.17, 0.0, 14.7], [-6.12, 1.18, 15.53], [-8.17, 0.0, 17.2], [-6.12, 1.18, 18.03], [-8.17, 2.36, 18.87], [-6.12, 1.18, 20.53], [-8.1, 2.36, 21.37], [-8.21, -0.04, 22.2], [-7.98, 2.17, 23.82], [-8.22, -0.07, 24.74], [-5.19, 1.3, 26.02], [-4.08, 0.0, 7.23], [-2.04, 1.18, 8.05], [-4.08, 2.36, 8.88], [-2.04, 1.18, 10.52], [-4.08, 2.36, 11.36], [-4.08, 0.0, 12.2], [-4.08, 2.36, 13.87], [-4.08, 0.0, 14.7], [-2.04, 1.18, 15.53], [-4.08, 0.0, 17.2], [-2.04, 1.18, 18.03], [-4.08, 2.36, 18.87], [-2.04, 1.18, 20.53], [-4.07, 2.38, 21.35], [-4.05, 0.01, 22.12], [-4.06, 2.36, 23.83], [-3.93, -0.16, 24.5], [-2.21, 1.2, 25.73], [-6.12, 3.54, 7.23], [-4.08, 4.71, 8.05], [-6.12, 5.89, 8.88], [-4.08, 4.72, 10.52], [-6.13, 5.89, 11.36], [-6.12, 3.54, 12.2], [-6.12, 5.89, 13.87], [-6.12, 3.54, 14.7], [-4.08, 4.71, 15.53], [-6.12, 3.54, 17.2], [-4.08, 4.71, 18.03], [-6.12, 5.89, 18.87], [-4.08, 4.71, 20.53], [-6.18, 5.9, 21.44], [-6.02, 3.55, 22.25], [-7.66, 4.97, 23.83], [-6.11, 3.39, 24.86], [-5.32, 5.63, 25.61], [-10.2, 3.54, 7.23], [-8.16, 4.71, 8.05], [-8.16, -4.71, 8.88], [-8.16, 4.72, 10.52], [-8.17, -4.71, 11.36], [0.0, 0.0, 12.2], [-8.17, -4.71, 13.87], [0.0, 0.0, 14.7], [-8.17, 4.71, 15.53], [0.0, 0.0, 17.2], [-8.17, 4.71, 18.03], [-8.17, -4.71, 18.87], [-8.17, 4.71, 20.53], [-8.15, -4.69, 21.35], [-10.11, 3.56, 22.12], [-8.22, -4.63, 23.87], [0.34, 0.18, 24.52], [-8.17, 3.42, 26.25], [-2.04, 3.54, 7.23], [-8.16, -2.36, 8.05], [-2.04, 5.89, 8.88], [-8.16, -2.36, 10.52], [-2.04, 5.89, 11.36], [-2.04, 3.54, 12.2], [-2.04, 5.89, 13.87], [-2.04, 3.54, 14.7], [-8.17, -2.36, 15.53], [-2.04, 3.54, 17.2], [-8.17, -2.36, 18.03], [-2.04, 5.89, 18.87], [-8.17, -2.36, 20.53], [-2.05, 5.88, 21.36], [-2.04, 3.56, 22.2], [-2.11, 5.88, 23.97], [-2.07, 3.48, 24.72], [-8.18, -2.43, 25.56], [-4.08, 7.07, 7.23], [-2.04, 8.25, 8.05], [-2.04, -1.18, 8.88], [-2.04, 8.25, 10.52], [-2.04, -1.18, 11.36], [-4.08, 7.07, 12.2], [-2.04, -1.18, 13.87], [-4.08, 7.07, 14.7], [-2.04, 8.25, 15.53], [-4.08, 7.07, 17.2], [-2.04, 8.25, 18.03], [-2.04, -1.18, 18.87], [-2.04, 8.25, 20.53], [-2.02, -1.2, 21.33], [-4.06, 7.03, 22.26], [-1.73, -0.96, 23.79], [-3.87, 7.41, 24.75], [-1.81, 8.51, 25.63], [-5.09, -2.01, 40.57], [-3.03, -0.26, 39.02], [-2.54, 9.46, 39.03], [-4.57, 7.71, 39.02], [-5.09, -2.03, 37.26], [-4.07, 0.92, 36.7], [-2.03, -1.44, 36.12], [-5.09, 2.1, 34.42], [-2.54, 1.21, 34.42], [-4.58, -0.56, 34.42], [-2.04, -1.43, 32.74], [-5.1, -2.06, 32.19], [-4.06, 0.93, 31.43], [-3.1, 7.96, 29.95], [-3.56, -1.71, 30.01], [-1.49, 0.01, 29.86], [-3.58, 1.16, 27.79], [-2.28, -1.64, 27.67], [-6.11, 3.29, 40.57], [-4.06, 5.04, 39.02], [-1.52, 4.16, 39.03], [-3.55, 2.4, 39.02], [-6.11, 3.28, 37.26], [-5.09, 6.22, 36.7], [-3.05, 3.87, 36.12], [-4.07, -3.21, 34.42], [-3.56, 6.52, 34.42], [-5.6, 4.75, 34.42], [-3.06, 3.86, 32.75], [-6.11, 3.28, 32.14], [-5.11, 6.21, 31.52], [-1.99, 2.7, 29.93], [-4.59, 3.52, 29.89], [-2.6, 5.32, 30.02], [-5.25, 6.18, 27.96], [-3.0, 4.02, 27.7], [-1.0, 1.52, 40.57], [-7.12, -3.8, 39.02], [-6.62, 5.93, 39.03], [-8.65, 4.17, 39.02], [-1.01, 1.51, 37.26], [-8.15, -2.62, 36.7], [-6.11, -4.97, 36.12], [-9.17, -1.44, 34.42], [-6.62, -2.32, 34.42], [-8.66, -4.09, 34.42], [-6.12, -4.99, 32.74], [-1.02, 1.49, 32.15], [-8.15, -2.63, 31.54], [-7.12, 4.48, 29.9], [-7.62, -5.3, 29.95], [-5.64, -3.47, 29.96], [-8.17, -2.55, 27.97], [-6.19, -4.77, 27.71], [-2.02, 6.83, 40.57], [-8.14, 1.5, 39.02], [-5.6, 0.62, 39.03], [-7.63, -1.13, 39.02], [-2.03, 6.81, 37.26], [-9.18, 2.69, 36.7], [-7.13, 0.33, 36.12], [-8.15, -6.74, 34.42], [-7.64, 2.98, 34.42], [-9.68, 1.21, 34.42], [-7.11, 0.34, 32.75], [-2.01, 6.83, 32.18], [-9.18, 2.68, 31.46], [-6.1, -0.8, 30.02], [-8.68, -0.02, 29.96], [-6.68, 1.81, 29.91], [-9.33, 2.22, 27.89], [-7.21, 0.2, 27.74]], "largest_force_eV_per_A": 0.074}, "notes_on_the_results": {"warnings": ["The joined cell has rearranged, moving an atom of F in SrF₂ by 1.8 Å, and another search could end elsewhere."]}, "run_times": ["structure search with the learned potential PET-MAD and D3 (198 atoms): 367 s on 16 vCPUs (Intel Xeon).", "r²SCAN+rVV10 potentials and edges of a bulk crystal in our DFT code (3 atoms): 8 s on 16 vCPUs (Intel Xeon).", "HSE06 band edges of a bulk crystal in our DFT code (3 atoms): 9 s on 16 vCPUs (Intel Xeon).", "r²SCAN+rVV10 relaxation of a slab in our DFT code (198 atoms): 3,602 s on 16 vCPUs (Intel Xeon).", "r²SCAN+rVV10 relaxation of a slab in our DFT code, 7 runs (72 to 198 atoms): 95 to 1,966 s each on 16 vCPUs (AMD EPYC, Intel Xeon).", "r²SCAN+rVV10 single point of a slab in our DFT code, 3 runs (198 atoms): 511 to 843 s each on 60 vCPUs (Intel Xeon).", "r²SCAN+rVV10 single point of a slab in our DFT code, 4 runs (72 to 126 atoms): 175 to 248 s each on 16 vCPUs (Intel Xeon)."]}